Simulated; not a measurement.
{"material": "P-3m1 NiTe₂(0001) on Fm-3m Li₂Te(111)", "family": "metals on semiconductors and insulators", "design": {"substrate": "Li2Te", "film": "NiTe2", "fit": 1}, "method": "One abrupt interface between two stoichiometric slabs in vacuum, at 0 K, with the film strained to the substrate. Indices are on the axes of each space group's standard setting. Each crystal was relaxed beforehand in r²SCAN+rVV10 in VASP. The learned potential PET-MAD ranked its faces and endings, and with D3 chose the arrangement, and but for magnetic metals and some other magnets set the film's thinning and inner displacements and each slab's far face, which DFT holds as they are. r²SCAN+rVV10 in our DFT code (PAW, 480 eV, dipole correction) relaxed up to 6 Å on each side of the interface, and the same atoms of each slab alone, for up to three pairs of endings. The values are those of the pair with the highest work of separation less the cost of its two cuts, which is the potential's less what the bare slabs gain in DFT. Band edges are those of the unstrained bulk crystals in HSE06, plus any spin–orbit shift from r²SCAN in VASP, lined up by the atoms' potentials in each slab's middle, and followed to the interface along any field there.", "check_against_measurements": {"summary": "The barriers were compared with published measurements on 249 pairs, whatever face was measured and with a pair's two barriers related by its measured gap, and were 0.45 eV off for electrons and 0.53 for holes (root mean square), with the largest misses on wide gaps. Their differences between two substrates under one metal beat predicting none, though for electrons only narrowly without the gaps of over 5 eV, but those between two metals on one substrate didn't: they were 0.44 eV off against 0.38, though 70% of those measured at 0.2 eV or more had the right sign. The works were compared with those of 62 pairs, mostly from liquid drops on ceramics or glass and then raised by 28% (the median by which the solid metals' calculated surface energies exceed their liquids' measured surface tensions), and were 0.76 J/m² too high on average, most of all on nitrides, SiC and diamond, and their differences were worse than predicting none (1.04 against 0.54 J/m²). The dipole is unchecked. Where two metals' barriers were calculated to differ by 0.65 eV or more, the measured difference was typically a third of that, so a ranking of metals is the calculation's, and may not hold in real contacts. The 25 electron barriers that were calculated at 0.6 eV or less, with 1.5 eV or more for holes, were 0.5 eV too low on average. About a fifth of the library was added after this comparison: most of its magnets, ordered alloys and semimetals, every crystal of over 24 atoms, and those with Pr, Nd or a noble gas. Eleven electron barriers with those metals, seven of them Cr's, were then 0.77 eV off, or 0.43 without Cr on BN, which was 2.2 eV too low. Three more were stopped unfinished.", "properties": {"electron barrier": {"bar": "missed, with an error in a change of substrate of 0.63 eV, against a bar of 0.40 and 1.31 for predicting no change", "least_change_taken_as_resolved": "0.65 eV"}, "hole barrier": {"bar": "missed, with an error in a change of substrate of 0.80 eV, against a bar of 0.40 and 1.71 for predicting no change", "least_change_taken_as_resolved": "0.8 eV"}}, "failed": {"a barrier's change between two metals on one substrate": "an error of 0.44 eV, against a bar of 0.40 and 0.38 for predicting no change", "work of separation": "an error in a change of 1.04 J/m², against a bar of 0.45 and 0.54 for predicting no change"}}, "known_limit": "Against measurements of liquid metals on crystals with a gap, this method's works of separation did worse than predicting no change. They are those of ideal, clean faces, and can be many times the measured ones, above all on diamond, SiC and nitrides. Our DFT code often warns that a k-mesh, which is shifted off Γ, lacks the crystal's symmetry. For 107 bulk crystals with that warning, the HSE06 gaps were within 0.1 eV of VASP's. Its effect on the slabs is untested.", "warnings": ["Nothing tests whether the two crystals would react, or whether this interface could be grown. Other faces, endings or oxygen contents can give very different values."], "substrate": {"formula": "Li2Te", "space_group": "Fm-3m", "lattice_lengths_A": [6.484, 6.484, 6.484], "face": "(111)", "cells_in_the_ending": 1, "outer_planes_before_relaxing": "Li, Te at 0.9 Å, Li at 1.9 Å", "hse06_gap_eV": 2.92, "r2scan_rvv10_gap_without_spin_orbit_coupling_eV": 2.86, "spin_orbit_coupling_included": true, "bare_ionisation_energy_eV": 4.58, "bare_electron_affinity_eV": 1.66}, "film": {"formula": "NiTe2", "space_group": "P-3m1", "lattice_lengths_A": [3.849, 3.849, 5.288], "face": "(0001)", "cells_in_the_ending": 1, "outer_planes_before_relaxing": "Te, Ni at 1.3 Å, Te at 2.6 Å", "note": "The lattice lengths are the unstrained crystal's, and the bare levels the strained film's.", "bare_work_function_eV": 4.72}, "fit": "4 cells of NiTe₂(0001) on 3 of Li₂Te(111), with [2-1-10] along [1-21], in 54.6 Å² and 81 atoms; the film is strained by +3.2% and +3.2% in the plane and −4.4% along its normal", "values": {"electron_barrier_eV": 2.34, "hole_barrier_eV": 0.58, "work_of_separation_J_per_m2": 0.34, "shortest_distance_across_A": 2.95, "interface_dipole_eV": 0.72}, "standard_errors": {}, "definitions": {"electron_barrier_eV": "The substrate's conduction edge less the Fermi level.", "hole_barrier_eV": "The Fermi level less the substrate's valence edge.", "work_of_separation_J_per_m2": "The energy to part the interface into two relaxed slabs, with the film still strained.", "shortest_distance_across_A": "The shortest distance between an atom of the substrate and one of the film.", "interface_dipole_eV": "How far joining raises the film's levels against the substrate's, from where a common vacuum level puts them."}, "search": ["the learned potential PET-MAD, with D3's dispersion, relaxed 32 placings, and has a work of separation of 0.42 J/m² for this one", "Li₂Te ends, before relaxing and in one cell of its face, in Li, Te at 0.9 Å, Li at 1.9 Å", "NiTe₂ ends, before relaxing and in one cell of its face, in Te, Ni at 1.3 Å, Te at 2.6 Å"], "other_endings": [], "bonding": "shortest distance across 2.95 Å (Te–Li, the film's atom first); contacts within 1.17 times their covalent radii and 0.7 Å of both atoms' shortest: Te–Li 5.5 per nm² at 2.95–3.03 Å", "structure": {"cell_A": [[0.0, 7.941, 0.0], [-6.877, -3.971, 0.0], [0.0, 0.0, 46.08]], "symbols": "Li Te Li Li Te Li Li Te Li Li Te Li Li Te Li Li Te Li Li Te Li Li Te Li Li Te Li Li Te Li Li Te Li Li Te Li Li Te Li Li Te Li Li Te Li Te Ni Te Te Ni Te Te Ni Te Te Ni Te Te Ni Te Te Ni Te Te Ni Te Te Ni Te Te Ni Te Te Ni Te Te Ni Te Te Ni Te", "substrate_atoms": 45, "positions_from_the_learned_potential_A": [[-2.29, 1.33, 7.12], [-4.58, 2.65, 7.79], [-6.87, -3.97, 8.75], [-4.59, 2.65, 10.6], [0.0, 7.94, 11.54], [-2.29, 1.32, 12.47], [0.0, 7.94, 14.34], [-2.29, 1.32, 15.28], [-4.58, 2.65, 16.22], [-2.29, 1.32, 18.09], [-4.59, 2.65, 18.98], [-0.0, 0.0, 19.93], [-4.59, 2.64, 21.81], [-4.61, -0.01, 22.69], [-2.31, 1.3, 23.56], [-4.58, 5.3, 7.12], [-6.87, -1.32, 7.79], [-2.29, 3.98, 8.75], [-0.0, 2.65, 10.6], [-2.29, 3.97, 11.54], [-4.58, -2.65, 12.47], [-2.29, 3.97, 14.34], [-4.58, 5.29, 15.28], [0.0, 2.65, 16.22], [-4.58, 5.29, 18.09], [-0.0, 2.65, 18.97], [-2.29, 3.97, 19.93], [-6.88, -1.32, 21.81], [-0.01, 0.01, 22.68], [-4.58, 5.29, 23.61], [-6.87, 1.33, 7.12], [-2.29, 6.62, 7.79], [-4.58, 0.0, 8.75], [-2.29, 6.62, 10.6], [-4.58, -0.0, 11.54], [-0.0, 5.29, 12.47], [-4.58, -0.0, 14.34], [0.0, 5.29, 15.28], [-2.29, 6.62, 16.22], [0.0, 5.29, 18.09], [-2.3, 6.62, 18.98], [-4.59, -0.0, 19.94], [-2.3, 6.61, 21.81], [-2.29, 3.95, 22.69], [-0.02, 5.3, 23.63], [-5.56, 0.76, 38.96], [-0.97, 4.73, 37.7], [-6.7, 2.75, 36.48], [-5.56, 0.77, 33.84], [-0.97, 4.74, 32.6], [-6.7, 2.75, 31.35], [-5.6, 0.78, 28.73], [-1.0, 4.71, 27.48], [-6.7, 2.7, 26.25], [-5.56, -3.21, 38.96], [-0.97, 0.76, 37.7], [-6.7, -1.22, 36.48], [-5.56, -3.2, 33.84], [-0.97, 0.77, 32.6], [-6.7, -1.22, 31.35], [-5.54, -3.19, 28.73], [-0.96, 0.75, 27.49], [-6.71, -1.23, 26.21], [-2.12, 2.75, 38.96], [-4.41, 2.75, 37.7], [-3.26, 4.73, 36.48], [-2.12, 2.75, 33.84], [-4.41, 2.75, 32.6], [-3.27, 4.74, 31.35], [-2.12, 2.72, 28.73], [-4.42, 2.75, 27.5], [-3.33, 4.76, 26.25], [-2.12, -1.22, 38.96], [-4.41, -1.22, 37.7], [-3.26, 0.76, 36.48], [-2.12, -1.22, 33.84], [-4.41, -1.22, 32.6], [-3.27, 0.77, 31.35], [-2.12, -1.22, 28.74], [-4.43, -1.19, 27.49], [-3.23, 0.79, 26.25]], "relaxed_positions_A": [[-2.29, 1.33, 7.12], [-4.58, 2.65, 7.79], [-6.87, -3.97, 8.75], [-4.59, 2.65, 10.6], [0.0, 7.94, 11.54], [-2.29, 1.32, 12.47], [0.0, 7.94, 14.34], [-2.29, 1.32, 15.28], [-4.58, 2.65, 16.22], [-2.29, 1.32, 18.09], [-4.58, 2.65, 19.01], [0.0, 0.0, 19.93], [-4.59, 2.65, 21.81], [-4.59, 0.0, 22.75], [-2.29, 1.32, 23.55], [-4.58, 5.3, 7.12], [-6.87, -1.32, 7.79], [-2.29, 3.98, 8.75], [-0.0, 2.65, 10.6], [-2.29, 3.97, 11.54], [-4.58, -2.65, 12.47], [-2.29, 3.97, 14.34], [-4.58, 5.29, 15.28], [0.0, 2.65, 16.22], [-4.58, 5.29, 18.09], [0.0, 2.65, 19.0], [-2.29, 3.97, 19.94], [-6.87, -1.32, 21.8], [-0.0, 0.02, 22.74], [-4.59, 5.3, 23.6], [-6.87, 1.33, 7.12], [-2.29, 6.62, 7.79], [-4.58, 0.0, 8.75], [-2.29, 6.62, 10.6], [-4.58, 0.0, 11.54], [0.0, 5.29, 12.47], [-4.58, 0.0, 14.34], [0.0, 5.29, 15.28], [-2.29, 6.62, 16.22], [0.0, 5.29, 18.09], [-2.29, 6.62, 19.01], [-4.58, 0.0, 19.95], [-2.3, 6.62, 21.81], [-2.28, 3.97, 22.76], [0.0, 5.3, 23.6], [-5.53, 0.82, 39.0], [-0.94, 4.79, 37.74], [-6.67, 2.8, 36.51], [-5.53, 0.82, 33.88], [-0.94, 4.79, 32.63], [-6.68, 2.8, 31.39], [-5.61, 0.77, 28.8], [-1.01, 4.71, 27.54], [-6.7, 2.7, 26.3], [-5.53, -3.15, 39.0], [-0.94, 0.82, 37.74], [-6.67, -1.17, 36.51], [-5.53, -3.15, 33.88], [-0.94, 0.82, 32.63], [-6.68, -1.17, 31.39], [-5.54, -3.2, 28.8], [-0.95, 0.74, 27.55], [-6.7, -1.23, 26.27], [-2.09, 2.8, 39.0], [-4.38, 2.8, 37.74], [-3.24, 4.79, 36.51], [-2.09, 2.8, 33.88], [-4.38, 2.8, 32.63], [-3.24, 4.79, 31.39], [-2.13, 2.69, 28.79], [-4.42, 2.75, 27.54], [-3.33, 4.77, 26.29], [-2.09, -1.17, 39.0], [-4.38, -1.17, 37.74], [-3.24, 0.82, 36.51], [-2.09, -1.17, 33.88], [-4.38, -1.17, 32.63], [-3.24, 0.82, 31.39], [-2.13, -1.25, 28.81], [-4.42, -1.18, 27.56], [-3.22, 0.79, 26.3]], "largest_force_eV_per_A": 0.021}, "run_times": ["structure search with the learned potential PET-MAD and D3 (81 atoms): 63 s on 16 vCPUs (AMD EPYC).", "r²SCAN+rVV10 potentials and edges of a bulk crystal in our DFT code (3 atoms): 5 s on 16 vCPUs (AMD EPYC).", "HSE06 band edges of a bulk crystal in our DFT code (3 atoms): 6 s on 16 vCPUs (Intel Xeon).", "r²SCAN+rVV10 relaxation of a slab in our DFT code, 3 runs (36 to 81 atoms): 30 to 156 s each on 16 vCPUs (AMD EPYC, Intel Xeon).", "r²SCAN+rVV10 single point of a slab in our DFT code, 3 runs (36 to 81 atoms): 45 to 221 s each on 16 vCPUs (Intel Xeon)."]}